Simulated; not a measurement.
{"property": "energy of slip along a plane", "host": "MoSi2", "host_structure": "C11b", "slip": "slip by [1 0 0] on (0 0 1)", "series": ["The slip by [1 0 0] on (0 0 1) in C11b crystals", "Slip in C11b MoSi2"], "definition": "It's the generalised stacking-fault energy: the excess over the perfect crystal, for each unit of area, as the crystal above a plane slips on that below. Its highest value is the unstable fault energy, and isn't a dislocation's Peierls barrier. On the straight path the atoms and the cell relax only along the normal. Its second half mirrors its first. On the free path they also relax sideways, at right angles to the vector. No atom relaxes along the vector, and the plane keeps its smallest cell, so a lower route may exist. Where the plane has unlike gaps between its layers of atoms, the curve is for one of them, which the structure shows.", "method": "r²SCAN, with plane waves and PAW, in a leaning periodic cell of 18 atoms with no vacuum, and one slip plane in its 23 Å. The learned potential PET-MAD mapped 121 shifts, up to 1.1 Å to either side of the straight path, in each of 2 gaps between atomic planes, and chose the gap. Its lowest route gave the free path's starts. The plane waves faded out smoothly about a cutoff of 450 eV, with Gaussian smearing of 0.2 eV, and energies are taken to zero width. It was relaxed on 10×10×1 k-points, and its energy is on 18×18×2 (generalised). The DFT code's search for lower electronic states ran on each final structure, and included magnetic ones. PBEsol, RPBE and LDA repeated the highest points as single points on r²SCAN's structures, at 300, 300 and 300 eV. The structures were scaled by 0.998 for PBEsol, 1.010 for RPBE and 0.993 for LDA, which brings the pure host to that functional's own volume. There is no spin–orbit coupling, and no vibration or temperature. Neighbours are listed out to 3.14 Å, or to 1.22 times the nearest one's distance if that is more.", "known_errors": "The energy of slip hasn't been checked against measurements. Cells half as long again moved six curves' tops by 0.3% on average. A search on a wider grid, with about four times the points, found no lower unbroken path for any of 20 curves drawn at random.", "geometry_r2SCAN": {"vector_in_the_printed_cells_ang": [0.0, 3.202, 0.0], "its_length_ang": 3.202, "gap_between_the_atomic_planes_ang": 1.334}, "straight_path": {"highest_energy_mJ_per_m2": {"r2SCAN": 3153, "PBEsol": 3168, "RPBE": 2852, "LDA": 3186}, "agreement": "The methods agree on the sign. They span 334, or 11% of their mean size.", "its_share_of_the_vector": 0.5, "steepest_slope_r2SCAN_GPa": 32.97, "curve_r2SCAN": {"share_of_the_vector": [0.083, 0.167, 0.25, 0.333, 0.417, 0.5], "energy_mJ_per_m2": [294, 1030, 1894, 2620, 3032, 3153], "restoring_stress_GPa": [20.86, 31.77, 30.76, 21.77, 8.64, 0.0], "expansion_along_the_normal_ang": [0.02, 0.08, 0.19, 0.36, 0.58, 0.65], "shortest_distance_across_the_plane_ang": ["Si–Si 2.50", "Si–Si 2.43", "Si–Si 2.43", "Si–Si 2.47", "Si–Si 2.55", "Si–Si 2.58"]}, "at_the_highest_point_r2SCAN": {"on_the_coarser_mesh_mJ_per_m2": 3117, "nearest_inequivalent_atoms": [{"element": "Si", "height_ang": -4.88, "neighbours_ang": "1 Mo at 2.569, 1 Si at 2.590, 4 Mo at 2.616, 4 Si at 2.616", "bader_charge_e": -0.05}, {"element": "Si", "height_ang": -3.57, "neighbours_ang": "1 Si at 2.556, 4 Mo at 2.590, 4 Si at 2.616, 1 Mo at 2.621", "bader_charge_e": -0.06}, {"element": "Mo", "height_ang": -2.31, "neighbours_ang": "1 Si at 2.569, 4 Si at 2.590, 4 Si at 2.609", "bader_charge_e": 0.19}, {"element": "Si", "height_ang": -1.01, "neighbours_ang": "1 Si at 2.556, 2 Si at 2.578, 4 Mo at 2.609", "bader_charge_e": -0.15}], "cell_ang": [[3.202, 0.0, 0.0], [0.0, 3.202, 0.0], [0.0, -1.601, 24.108]], "atoms_ang": ["Si 0.000 0.000 0.342", "Mo 1.601 1.601 1.628", "Si 0.000 0.000 2.921", "Si 1.601 1.601 4.260", "Mo 0.000 0.000 5.540", "Si 1.601 1.601 6.851", "Si 0.000 0.000 8.161", "Mo 1.601 1.601 9.419", "Si 0.000 0.000 10.717", "Si 1.601 0.000 12.738", "Mo 0.000 1.601 14.036", "Si 1.601 0.000 15.294", "Si 0.000 1.601 16.605", "Mo 1.601 0.000 17.915", "Si 0.000 1.601 19.195", "Si 1.601 0.000 20.534", "Mo 0.000 1.601 21.827", "Si 1.601 0.000 23.113"]}}, "free_path": "It leapt 1.6 Å sideways between two points, past a ridge that wasn't calculated, so it gives no barrier.", "perfect_crystal_r2SCAN": {"space_group": "I4/mmm (139)", "unstrained_cell_to_which_the_indices_refer": {"a_ang": 3.202, "b_ang": 3.202, "c_ang": 7.818, "alpha": 90.0, "beta": 90.0, "gamma": 90.0}, "bulk_modulus_at_fixed_shape_and_sites_GPa": 222, "atoms": [{"element": "Si", "neighbours_ang": "1 Si at 2.576, 4 Mo at 2.605, 1 Mo at 2.621, 4 Si at 2.628", "bader_charge_e": -0.08}, {"element": "Mo", "neighbours_ang": "8 Si at 2.605, 2 Si at 2.621", "bader_charge_e": 0.16}]}, "run_times": ["r²SCAN relaxation of the perfect crystal, in the DFT code (3 atoms): 56 s on 8 vCPUs (AMD EPYC).", "a search of paths of slip on the learned potential PET-MAD (9 atoms): 35 s on 16 vCPUs (Intel Xeon).", "r²SCAN single points of the perfect crystal, in the DFT code (18 atoms): 54 s on 8 vCPUs (AMD EPYC).", "r²SCAN relaxations and single points along a slip, in the DFT code, 3 runs (18 atoms): 190 to 1,301 s each on 16 vCPUs (AMD EPYC).", "PBEsol search for the perfect crystal's volume, in the DFT code (3 atoms): 12 s on 8 vCPUs (AMD EPYC).", "PBEsol single points on r²SCAN's structures, in the DFT code (18 atoms): 48 s on 16 vCPUs (AMD EPYC).", "RPBE search for the perfect crystal's volume, in the DFT code (3 atoms): 15 s on 8 vCPUs (AMD EPYC).", "RPBE single points on r²SCAN's structures, in the DFT code (18 atoms): 48 s on 16 vCPUs (AMD EPYC).", "LDA search for the perfect crystal's volume, in the DFT code (3 atoms): 12 s on 8 vCPUs (AMD EPYC).", "LDA single points on r²SCAN's structures, in the DFT code (18 atoms): 44 s on 16 vCPUs (AMD EPYC)."]}